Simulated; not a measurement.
{"material": "P-3m1 Ti₂O(0001) on P-3m1 HfS₂(0001)", "family": "metals on semiconductors and insulators", "design": {"substrate": "HfS2", "film": "Ti2O", "fit": 1}, "method": "One abrupt interface between two stoichiometric slabs in vacuum, at 0 K, with the film strained to the substrate. Each crystal was relaxed beforehand in r²SCAN+rVV10 in VASP. The learned potential PET-MAD ranked its faces and endings, and with D3 chose the arrangement, and but for a ferromagnet set the film's thinning and inner displacements and each slab's far face, which DFT holds as they are. r²SCAN+rVV10 in our DFT code (PAW, 480 eV, dipole correction) relaxed up to 6 Å on each side of the interface, and the same atoms of each slab alone, for up to three pairs of endings. The values are those of the pair with the highest work of separation less what its two cuts cost in the potential. Band edges are those of the unstrained bulk crystals in HSE06, plus any spin–orbit shift from r²SCAN in VASP, lined up by the atoms' potentials in each slab's middle, and followed to the interface along any field there.", "check_against_measurements": {"summary": "The barriers were compared with published measurements on 249 pairs, whatever face was measured and with a pair's two barriers related by its measured gap, and were 0.45 eV off for electrons and 0.53 for holes (root mean square), with the largest misses on wide gaps. Their differences between two substrates under one metal beat predicting none, though for electrons only narrowly without the gaps of over 5 eV, but those between two metals on one substrate didn't: they were 0.44 eV off against 0.38, though 70% of those measured at 0.2 eV or more had the right sign. The works were compared with those of 62 pairs, mostly from liquid drops on ceramics or glass and then raised by 28% (the median by which the solid metals' calculated surface energies exceed their liquids' measured surface tensions), and were 0.76 J/m² too high on average, most of all on nitrides, SiC and diamond, and their differences were worse than predicting none (1.04 against 0.54 J/m²). The dipole is unchecked. Where two metals' barriers were calculated to differ by 0.65 eV or more, the measured difference was typically a third of that, so a ranking of metals is the calculation's, and may not hold in real contacts. The 25 electron barriers that were calculated at 0.6 eV or less, with 1.5 eV or more for holes, were 0.5 eV too low on average. About a fifth of the library was added after this comparison: most of its magnets, ordered alloys and semimetals, every crystal of over 24 atoms, and those with Pr, Nd or a noble gas. Eleven electron barriers with those metals, seven of them Cr's, were then 0.77 eV off, or 0.43 without Cr on BN, which was 2.2 eV too low. Three more were stopped unfinished.", "properties": {"electron barrier": {"bar": "missed, with an error in a change of substrate of 0.63 eV, against a bar of 0.40 and 1.31 for predicting no change", "least_change_taken_as_resolved": "0.65 eV"}, "hole barrier": {"bar": "missed, with an error in a change of substrate of 0.80 eV, against a bar of 0.40 and 1.71 for predicting no change", "least_change_taken_as_resolved": "0.8 eV"}}, "failed": {"a barrier's change between two metals on one substrate": "an error of 0.44 eV, against a bar of 0.40 and 0.38 for predicting no change", "work of separation": "an error in a change of 1.04 J/m², against a bar of 0.45 and 0.54 for predicting no change"}}, "known_limit": "Against measurements of liquid metals on crystals with a gap, this method's works of separation did worse than predicting no change. They are those of ideal, clean faces, and can be many times the measured ones, above all on diamond, SiC and nitrides.", "warnings": ["Nothing tests whether the two crystals would react, or whether this interface could be grown. Other faces, endings or oxygen contents can give very different values."], "caution": "Some of these results are doubtful; see the notes after them.", "substrate": {"formula": "HfS2", "space_group": "P-3m1", "lattice_lengths_A": [3.63, 3.63, 5.885], "face": "(0001)", "cells_in_the_ending": 1, "outer_planes_before_relaxing": "S, Hf at 1.4 Å, S at 2.9 Å", "hse06_gap_eV": 1.85, "spin_orbit_coupling_included": true, "bare_ionisation_energy_eV": 6.81, "bare_electron_affinity_eV": 4.96}, "film": {"formula": "Ti2O", "space_group": "P-3m1", "lattice_lengths_A": [2.948, 2.948, 4.814], "face": "(0001)", "cells_in_the_ending": 1, "outer_planes_before_relaxing": "Ti, Ti at 2.2 Å", "bare_work_function_eV": 4.61}, "fit": "13 cells of Ti₂O(0001) on 9 of HfS₂(0001), with [2-750] along [11-20], in 102.7 Å² and 225 atoms; the film is strained by +2.4% and +2.4% in the plane and −1.7% along its normal", "values": {"electron_barrier_eV": 0.2, "hole_barrier_eV": 1.64, "work_of_separation_J_per_m2": 2.65, "shortest_distance_across_A": 2.31, "interface_dipole_eV": -0.55}, "standard_errors": {"electron_barrier_eV": 0.2, "hole_barrier_eV": 0.2}, "definitions": {"electron_barrier_eV": "The substrate's conduction edge less the Fermi level.", "hole_barrier_eV": "The Fermi level less the substrate's valence edge.", "work_of_separation_J_per_m2": "The energy to part the interface into two relaxed slabs, with the film still strained.", "shortest_distance_across_A": "The shortest distance between an atom of the substrate and one of the film.", "interface_dipole_eV": "How far joining raises the film's levels against the substrate's, from where a common vacuum level puts them.", "standard_errors": "Rough allowances for tied endings, a field in a slab or charge in r²SCAN's bands. They aren't statistical, and leave out the method's own error."}, "search": ["the learned potential PET-MAD, with D3's dispersion, relaxed 32 placings of 2 pairs of endings, and has a work of separation of 2.98 J/m² for this one", "HfS₂ ends, before relaxing and in one cell of its face, in S, Hf at 1.4 Å, S at 2.9 Å", "Ti₂O ends, before relaxing and in one cell of its face, in Ti, Ti at 2.2 Å"], "other_endings": [], "bonding": "shortest distance across 2.31 Å (Ti–S, the film's atom first); contacts within 1.17 times their covalent radii and 0.7 Å of both atoms' shortest: Ti–S 26.3 per nm² at 2.31–2.59 Å", "structure": {"cell_A": [[10.889, 0.0, 0.0], [-5.445, 9.431, 0.0], [0.0, 0.0, 48.0]], "symbols": "S Hf S S Hf S S Hf S S Hf S S Hf S S Hf S S Hf S S Hf S S Hf S S Hf S S Hf S S Hf S S Hf S S Hf S S Hf S S Hf S S Hf S S Hf S S Hf S S Hf S S Hf S S Hf S S Hf S S Hf S S Hf S S Hf S S Hf S S Hf S S Hf S S Hf S S Hf S S Hf S S Hf S S Hf S S Hf S S Hf S O Ti Ti O Ti Ti O Ti Ti O Ti Ti O Ti Ti O Ti Ti O Ti Ti O Ti Ti O Ti Ti O Ti Ti O Ti Ti O Ti Ti O Ti Ti O Ti Ti O Ti Ti O Ti Ti O Ti Ti O Ti Ti O Ti Ti O Ti Ti O Ti Ti O Ti Ti O Ti Ti O Ti Ti O Ti Ti O Ti Ti O Ti Ti O Ti Ti O Ti Ti O Ti Ti O Ti Ti O Ti Ti O Ti Ti O Ti Ti O Ti Ti O Ti Ti O Ti Ti O Ti Ti O Ti Ti", "substrate_atoms": 108, "positions_from_the_learned_potential_A": [[1.81, 1.04, 6.57], [5.44, 9.42, 8.01], [-0.0, 2.09, 9.44], [1.81, 1.05, 12.45], [0.0, 0.0, 13.89], [-0.0, 2.1, 15.32], [1.81, 1.05, 18.34], [0.0, 0.0, 19.77], [-0.0, 2.1, 21.21], [1.7, 1.29, 24.23], [-0.01, 0.08, 25.59], [-0.22, 2.16, 27.13], [-0.0, 4.18, 6.57], [9.07, 3.13, 8.01], [-1.82, 5.23, 9.44], [-0.0, 4.19, 12.45], [-1.81, 3.14, 13.89], [-1.81, 5.24, 15.32], [-0.0, 4.19, 18.34], [-1.81, 3.14, 19.77], [-1.81, 5.24, 21.21], [0.01, 4.14, 24.24], [8.99, 3.11, 25.58], [-1.68, 5.4, 26.96], [-1.82, 7.33, 6.57], [7.25, 6.27, 8.01], [-3.63, 8.38, 9.44], [-1.81, 7.33, 12.45], [-3.63, 6.29, 13.89], [-3.63, 8.38, 15.32], [-1.81, 7.33, 18.34], [-3.63, 6.29, 19.77], [-3.63, 8.38, 21.21], [-1.83, 7.34, 23.86], [-3.58, 6.22, 25.24], [-3.59, 8.17, 26.96], [5.44, 1.04, 6.57], [-1.82, 9.42, 8.01], [3.63, 2.09, 9.44], [5.44, 1.05, 12.45], [3.63, 0.0, 13.89], [3.63, 2.1, 15.32], [5.44, 1.05, 18.34], [3.63, 0.0, 19.77], [3.63, 2.1, 21.21], [5.46, 1.1, 24.24], [-1.93, 9.41, 25.24], [3.29, 1.65, 27.12], [3.63, 4.18, 6.57], [1.81, 3.13, 8.01], [1.81, 5.23, 9.44], [3.63, 4.19, 12.45], [1.81, 3.14, 13.89], [1.81, 5.24, 15.32], [3.63, 4.19, 18.34], [1.81, 3.14, 19.77], [1.81, 5.24, 21.21], [3.61, 4.19, 24.57], [1.73, 3.3, 25.97], [1.57, 5.74, 27.13], [1.81, 7.33, 6.57], [-0.01, 6.27, 8.01], [-0.0, 8.38, 9.44], [1.81, 7.33, 12.45], [-0.0, 6.29, 13.89], [-0.0, 8.38, 15.32], [1.81, 7.33, 18.34], [-0.0, 6.29, 19.77], [-0.0, 8.38, 21.21], [2.05, 7.3, 24.23], [0.01, 6.39, 25.24], [-0.23, 8.44, 26.96], [9.07, 1.04, 6.57], [1.81, 9.42, 8.01], [7.26, 2.09, 9.44], [9.07, 1.05, 12.45], [7.26, 0.0, 13.89], [7.26, 2.1, 15.32], [9.07, 1.05, 18.34], [7.26, 0.0, 19.77], [7.26, 2.1, 21.21], [9.06, 1.05, 24.16], [1.86, 9.39, 25.59], [7.3, 1.9, 27.13], [7.26, 4.18, 6.57], [5.44, 3.13, 8.01], [5.44, 5.23, 9.44], [7.26, 4.19, 12.45], [5.44, 3.14, 13.89], [5.44, 5.24, 15.32], [7.26, 4.19, 18.34], [5.44, 3.14, 19.77], [5.44, 5.24, 21.21], [7.09, 3.99, 24.23], [5.32, 3.01, 25.97], [5.97, 5.19, 27.12], [5.44, 7.33, 6.57], [3.62, 6.27, 8.01], [3.63, 8.38, 9.44], [5.44, 7.33, 12.45], [3.63, 6.29, 13.89], [3.63, 8.38, 15.32], [5.44, 7.33, 18.34], [3.63, 6.29, 19.77], [3.63, 8.38, 21.21], [5.37, 7.35, 24.24], [3.78, 6.27, 25.97], [3.76, 8.53, 27.13], [-0.58, 8.54, 41.43], [-1.84, 7.33, 40.57], [-2.25, 9.02, 38.23], [-0.58, 8.53, 37.01], [-1.84, 7.33, 35.75], [-2.25, 9.01, 33.53], [-0.58, 8.54, 32.25], [-1.83, 7.33, 30.96], [-2.08, 9.05, 28.68], [2.77, 1.28, 41.43], [1.51, 0.07, 40.57], [1.1, 1.76, 38.23], [2.77, 1.28, 37.01], [1.51, 0.07, 35.75], [1.09, 1.75, 33.53], [2.78, 1.24, 32.3], [1.54, 0.03, 30.99], [1.36, 1.77, 28.82], [-3.51, 7.81, 41.43], [6.12, 6.6, 40.57], [5.71, 8.29, 38.23], [-3.51, 7.81, 37.01], [6.12, 6.6, 35.75], [5.71, 8.3, 33.52], [-3.5, 7.81, 32.25], [6.12, 6.6, 31.03], [5.63, 8.34, 28.76], [0.67, 3.46, 41.43], [-0.58, 2.25, 40.57], [-1.0, 3.94, 38.23], [0.68, 3.46, 37.01], [-0.58, 2.25, 35.75], [-1.0, 3.94, 33.52], [0.65, 3.45, 32.29], [-0.53, 2.23, 30.98], [-0.99, 3.87, 28.76], [-0.16, 0.56, 41.43], [4.03, 8.78, 40.57], [9.06, 1.04, 38.23], [-0.16, 0.56, 37.01], [4.03, 8.78, 35.75], [9.06, 1.04, 33.51], [-0.16, 0.54, 32.24], [4.0, 8.76, 30.98], [9.06, 1.05, 28.62], [4.44, 7.08, 41.43], [3.19, 5.88, 40.57], [2.77, 7.56, 38.23], [4.45, 7.08, 37.01], [3.19, 5.87, 35.75], [2.77, 7.59, 33.53], [4.45, 7.12, 32.29], [3.16, 5.86, 31.16], [2.65, 7.35, 28.82], [-1.42, 5.63, 41.43], [8.21, 4.42, 40.57], [-3.09, 6.11, 38.23], [-1.42, 5.63, 37.01], [8.22, 4.42, 35.75], [-3.08, 6.13, 33.53], [-1.41, 5.65, 32.25], [8.25, 4.46, 30.99], [-3.19, 6.26, 28.68], [8.63, 2.73, 41.43], [7.38, 1.52, 40.57], [6.96, 3.21, 38.23], [8.64, 2.73, 37.01], [7.38, 1.52, 35.75], [6.98, 3.22, 33.53], [8.66, 2.74, 32.24], [7.39, 1.57, 30.99], [6.82, 3.45, 28.83], [2.35, 9.26, 41.43], [1.09, 8.05, 40.57], [6.12, 0.31, 38.23], [2.35, 9.26, 37.01], [1.1, 8.05, 35.75], [6.13, 0.31, 33.52], [2.34, 9.28, 32.23], [1.06, 8.06, 30.98], [6.2, 0.38, 28.76], [1.51, 6.36, 41.43], [0.26, 5.15, 40.57], [-0.16, 6.84, 38.23], [1.52, 6.36, 37.01], [0.26, 5.15, 35.75], [-0.17, 6.85, 33.53], [1.48, 6.39, 32.3], [0.27, 5.14, 31.03], [-0.22, 6.7, 28.68], [6.54, 4.91, 41.43], [5.28, 3.7, 40.57], [4.87, 5.39, 38.23], [6.54, 4.91, 37.01], [5.28, 3.7, 35.75], [4.88, 5.41, 33.55], [6.58, 4.94, 32.3], [5.3, 3.74, 31.17], [4.67, 5.43, 29.01], [5.7, 2.01, 41.43], [4.44, 0.8, 40.57], [4.03, 2.49, 38.23], [5.7, 2.01, 37.01], [4.45, 0.8, 35.75], [4.04, 2.48, 33.55], [5.73, 1.99, 32.29], [4.46, 0.81, 31.03], [4.16, 2.65, 29.02], [3.61, 4.18, 41.43], [2.35, 2.97, 40.57], [1.94, 4.66, 38.23], [3.61, 4.18, 37.01], [2.35, 2.97, 35.75], [1.92, 4.67, 33.55], [3.61, 4.19, 32.37], [2.39, 2.94, 31.16], [1.98, 4.48, 29.01]], "relaxed_positions_A": [[1.81, 1.04, 6.57], [5.44, 9.42, 8.01], [-0.0, 2.09, 9.44], [1.81, 1.05, 12.45], [0.0, 0.0, 13.89], [0.0, 2.1, 15.32], [1.81, 1.05, 18.34], [0.0, 0.0, 19.77], [0.0, 2.1, 21.21], [1.7, 1.26, 24.26], [-0.01, 0.09, 25.66], [-0.22, 2.16, 27.16], [-0.0, 4.18, 6.57], [9.07, 3.13, 8.01], [-1.82, 5.23, 9.44], [0.0, 4.19, 12.45], [-1.81, 3.14, 13.89], [-1.81, 5.24, 15.32], [0.0, 4.19, 18.34], [-1.81, 3.14, 19.77], [-1.81, 5.24, 21.21], [0.01, 4.12, 24.26], [8.98, 3.11, 25.66], [-1.65, 5.41, 26.99], [-1.82, 7.33, 6.57], [7.25, 6.27, 8.01], [-3.63, 8.38, 9.44], [-1.81, 7.33, 12.45], [-3.63, 6.29, 13.89], [-3.63, 8.38, 15.32], [-1.81, 7.33, 18.34], [-3.63, 6.29, 19.77], [-3.63, 8.38, 21.21], [-1.83, 7.33, 23.92], [-3.61, 6.21, 25.27], [-3.58, 8.15, 26.99], [5.44, 1.04, 6.57], [-1.82, 9.42, 8.01], [3.63, 2.09, 9.44], [5.44, 1.05, 12.45], [3.63, 0.0, 13.89], [3.63, 2.1, 15.32], [5.44, 1.05, 18.34], [3.63, 0.0, 19.77], [3.63, 2.1, 21.21], [5.46, 1.11, 24.27], [-1.91, 9.43, 25.26], [3.27, 1.64, 27.15], [3.63, 4.18, 6.57], [1.81, 3.13, 8.01], [1.81, 5.23, 9.44], [3.63, 4.19, 12.45], [1.81, 3.14, 13.89], [1.81, 5.24, 15.32], [3.63, 4.19, 18.34], [1.81, 3.14, 19.77], [1.81, 5.24, 21.21], [3.61, 4.19, 24.58], [1.75, 3.34, 26.04], [1.59, 5.76, 27.14], [1.81, 7.33, 6.57], [-0.01, 6.27, 8.01], [-0.0, 8.38, 9.44], [1.81, 7.33, 12.45], [0.0, 6.29, 13.89], [0.0, 8.38, 15.32], [1.81, 7.33, 18.34], [0.0, 6.29, 19.77], [0.0, 8.38, 21.21], [2.04, 7.32, 24.26], [0.03, 6.35, 25.26], [-0.24, 8.44, 26.99], [9.07, 1.04, 6.57], [1.81, 9.42, 8.01], [7.26, 2.09, 9.44], [9.07, 1.05, 12.45], [7.26, 0.0, 13.89], [7.26, 2.1, 15.32], [9.07, 1.05, 18.34], [7.26, 0.0, 19.77], [7.26, 2.1, 21.21], [9.06, 1.05, 24.19], [1.87, 9.38, 25.65], [7.28, 1.88, 27.17], [7.26, 4.18, 6.57], [5.44, 3.13, 8.01], [5.44, 5.23, 9.44], [7.26, 4.19, 12.45], [5.44, 3.14, 13.89], [5.44, 5.24, 15.32], [7.26, 4.19, 18.34], [5.44, 3.14, 19.77], [5.44, 5.24, 21.21], [7.11, 4.0, 24.26], [5.28, 3.01, 26.05], [6.0, 5.17, 27.15], [5.44, 7.33, 6.57], [3.62, 6.27, 8.01], [3.63, 8.38, 9.44], [5.44, 7.33, 12.45], [3.63, 6.29, 13.89], [3.63, 8.38, 15.32], [5.44, 7.33, 18.34], [3.63, 6.29, 19.77], [3.63, 8.38, 21.21], [5.36, 7.34, 24.26], [3.82, 6.23, 26.05], [3.77, 8.53, 27.16], [-0.57, 8.54, 41.47], [-1.83, 7.33, 40.62], [-2.24, 9.02, 38.27], [-0.57, 8.54, 37.05], [-1.83, 7.33, 35.79], [-2.25, 9.01, 33.55], [-0.58, 8.54, 32.28], [-1.83, 7.33, 30.98], [-2.09, 9.05, 28.71], [2.78, 1.29, 41.47], [1.52, 0.08, 40.62], [1.11, 1.77, 38.27], [2.78, 1.28, 37.05], [1.52, 0.08, 35.79], [1.09, 1.75, 33.56], [2.78, 1.24, 32.33], [1.54, 0.05, 30.99], [1.35, 1.78, 28.85], [-3.51, 7.81, 41.47], [6.13, 6.6, 40.62], [5.71, 8.29, 38.27], [-3.5, 7.81, 37.05], [6.13, 6.6, 35.79], [5.71, 8.31, 33.55], [-3.5, 7.81, 32.28], [6.13, 6.6, 31.04], [5.64, 8.31, 28.78], [0.68, 3.46, 41.47], [-0.57, 2.25, 40.62], [-0.99, 3.94, 38.27], [0.69, 3.46, 37.05], [-0.57, 2.25, 35.79], [-1.0, 3.94, 33.55], [0.66, 3.45, 32.32], [-0.54, 2.24, 31.0], [-0.97, 3.88, 28.79], [-0.16, 0.56, 41.47], [4.03, 8.78, 40.62], [9.06, 1.04, 38.27], [-0.15, 0.56, 37.05], [4.04, 8.78, 35.79], [9.06, 1.04, 33.54], [-0.16, 0.54, 32.26], [4.01, 8.76, 31.0], [9.06, 1.05, 28.63], [4.45, 7.09, 41.47], [3.2, 5.88, 40.62], [2.78, 7.57, 38.27], [4.46, 7.09, 37.05], [3.2, 5.88, 35.79], [2.77, 7.59, 33.56], [4.46, 7.12, 32.32], [3.17, 5.87, 31.18], [2.66, 7.35, 28.85], [-1.41, 5.64, 41.47], [8.22, 4.43, 40.62], [-3.08, 6.12, 38.27], [-1.41, 5.64, 37.05], [8.22, 4.43, 35.79], [-3.07, 6.13, 33.55], [-1.41, 5.64, 32.28], [8.24, 4.45, 30.99], [-3.18, 6.25, 28.71], [8.64, 2.74, 41.47], [7.38, 1.53, 40.62], [6.97, 3.22, 38.27], [8.64, 2.74, 37.05], [7.39, 1.53, 35.79], [6.99, 3.22, 33.56], [8.66, 2.74, 32.27], [7.38, 1.56, 31.0], [6.83, 3.44, 28.85], [2.36, 9.27, 41.47], [1.1, 8.06, 40.62], [6.13, 0.31, 38.27], [2.36, 9.26, 37.05], [1.1, 8.06, 35.79], [6.14, 0.32, 33.55], [2.35, 9.28, 32.26], [1.08, 8.06, 30.99], [6.18, 0.36, 28.79], [1.52, 6.36, 41.47], [0.26, 5.15, 40.62], [-0.15, 6.84, 38.27], [1.52, 6.36, 37.05], [0.27, 5.15, 35.79], [-0.16, 6.85, 33.55], [1.48, 6.39, 32.33], [0.27, 5.15, 31.04], [-0.2, 6.7, 28.71], [6.55, 4.91, 41.47], [5.29, 3.7, 40.62], [4.88, 5.39, 38.27], [6.55, 4.91, 37.05], [5.29, 3.7, 35.79], [4.88, 5.41, 33.58], [6.59, 4.94, 32.33], [5.3, 3.73, 31.18], [4.68, 5.44, 29.03], [5.71, 2.01, 41.47], [4.45, 0.8, 40.62], [4.04, 2.49, 38.27], [5.71, 2.01, 37.05], [4.46, 0.8, 35.79], [4.04, 2.48, 33.58], [5.73, 2.0, 32.32], [4.46, 0.81, 31.04], [4.17, 2.64, 29.03], [3.61, 4.19, 41.47], [2.36, 2.98, 40.62], [1.94, 4.67, 38.27], [3.62, 4.19, 37.05], [2.36, 2.98, 35.79], [1.92, 4.67, 33.58], [3.61, 4.19, 32.4], [2.38, 2.96, 31.18], [2.01, 4.49, 29.03]], "largest_force_eV_per_A": 0.022}, "notes_on_the_results": {"warnings": ["The Fermi level has reached r²SCAN's own conduction band, whose carriers hold it back, so the barriers are less sure. The edges are read just behind the relaxed atoms."]}, "run_times": ["structure search with the learned potential PET-MAD and D3 (225 atoms): 403 s on 16 vCPUs (AMD EPYC).", "r²SCAN+rVV10 potentials and edges of a bulk crystal in our DFT code (3 atoms): 5 s on 16 vCPUs (AMD EPYC).", "HSE06 band edges of a bulk crystal in our DFT code (3 atoms): 8 s on 16 vCPUs (AMD EPYC).", "r²SCAN+rVV10 relaxation of a slab in our DFT code, 3 runs (108 to 225 atoms): 49 to 925 s each on 16 vCPUs (AMD EPYC, Intel Xeon).", "r²SCAN+rVV10 single point of a slab in our DFT code (225 atoms): 478 s on 60 vCPUs (AMD EPYC).", "r²SCAN+rVV10 single point of a slab in our DFT code, 2 runs (108 to 117 atoms): 47 to 98 s each on 16 vCPUs (AMD EPYC)."]}